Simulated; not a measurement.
{"formula": "RaGd2PtO5", "space_group": "P4/mbm", "property": "effective masses", "method": {"name": "r²SCAN without spin–orbit coupling or phonons, as the bare bands' conductivity masses, averaged over each edge's carriers at 300 K", "program": "The DFT code and BoltzTraP2 26.3.1", "known_error": "We have no test on magnets, whose masses depend strongly on the functional."}, "notes": ["A carrier's mass is the harmonic mean over directions.", "The distance to the next band is the least at one k-point, among the states within 0.1 eV of the edge.", "Spin–orbit coupling on its heavy atoms can change the masses markedly.", "The moments are held in their order, which a real crystal may have lost at 300 K. Another order, even of nearly the same energy, can halve or double a heavy mass.", "Coordinates of k are in the reciprocal axes of the conventional cell.", "The remaining notes are on the crystal's structure and ground state.", "Nearly all the compounds of Ra from which the hull is built are copies of like elements' compounds, so a missing competing phase is likelier than usual.", "The gap in r²SCAN is typically 20 to 30% too narrow, by our tests.", "With spin–orbit coupling a gap in r²SCAN is usually too narrow, so it needn't be nearer the real one than the gap without.", "r²SCAN can choose the wrong magnetic order, or give one to a crystal that really has none."], "caution": "Some of these results are doubtful; see the notes after them.", "values": {"electron_mass_mₑ": 2.1, "electron_masses_by_direction_mₑ": {"in the ab plane": 2.6, "along c": 1.5}, "electron_density_of_states_mass_mₑ": 4.1, "effective_density_of_conduction_states_at_300_K_per_cm3": 2.1e+20, "conduction_bottom_at": "near k = (0.28, 0.25, 0.5)", "distance_to_the_next_conduction_band_of_its_spin_eV": 0.08, "hole_mass_mₑ": 2.5, "hole_masses_by_direction_mₑ": {"in the ab plane": 4.8, "along c": 1.3}, "hole_density_of_states_mass_mₑ": 4.5, "effective_density_of_valence_states_at_300_K_per_cm3": 2.4e+20, "valence_top_at": "Z", "distance_to_the_next_valence_band_of_its_spin_eV": 0.0}, "structure": {"cell": {"a": 6.67, "c": 5.941}, "sites": [["Ra", "2a", 0, 0, 0], ["Gd", "4h", 0.1746, 0.6746, 0.5], ["Pt", "2d", 0, 0.5, 0], ["O", "2b", 0, 0, 0.5], ["O", "8k", 0.3621, 0.8621, 0.26]], "relaxed_in": "r²SCAN", "starting_structure": "a guess, made by putting other elements into another crystal's structure, with its cell estimated from like compounds, by learned potentials and a fit to DFT's volumes"}, "ground_state": {"method": "r²SCAN", "program": "dft", "energy_above_hull_meV_per_atom": 0, "magnetic_order": "antiferromagnetic"}, "notes_on_the_results": {"notes": ["HSE06 puts the conduction bottom at M, so the electrons' masses may differ from these."]}, "run_times": {"this_property": ["r²SCAN single point with band energies, 6 runs (18 atoms, 144 k-points, spin-polarised): from 59 s (bands at 39 k-points) to 3.0 min (bands at 320 k-points) on 16 vCPUs (Intel Xeon), summing to 11 min.", "BoltzTraP2, band interpolation and Boltzmann transport (18 atoms, 18 bands, 489 irreducible k-points): 6 s on 4 vCPUs (AMD EPYC).", "Together these used 3.0 vCPU-hours."]}}